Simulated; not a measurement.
{"material": "Pnma Cr₃C₂(001) on R-3 CaSnO₃(10-14)", "family": "metals on semiconductors and insulators", "design": {"substrate": "CaSnO3 R-3", "film": "Cr3C2", "fit": 1}, "method": "One abrupt interface between two stoichiometric slabs in vacuum, at 0 K, with the film strained to the substrate. Indices are on the axes of each space group's standard setting. Each crystal was relaxed beforehand in r²SCAN+rVV10 in VASP. The learned potential PET-MAD ranked its faces and endings, and with D3 chose the arrangement, and but for magnetic metals and some other magnets set the film's thinning and inner displacements and each slab's far face, which DFT holds as they are. r²SCAN+rVV10 in our DFT code (PAW, 480 eV, dipole correction) relaxed up to 6 Å on each side of the interface, and the same atoms of each slab alone, for up to three pairs of endings. The values are those of the pair with the highest work of separation less the cost of its two cuts, which is the potential's less what the bare slabs gain in DFT. Band edges are those of the unstrained bulk crystals in HSE06, plus any spin–orbit shift from r²SCAN in VASP, lined up by the atoms' potentials in each slab's middle, and followed to the interface along any field there.", "check_against_measurements": {"summary": "The barriers were compared with published measurements on 249 pairs, whatever face was measured and with a pair's two barriers related by its measured gap, and were 0.45 eV off for electrons and 0.53 for holes (root mean square), with the largest misses on wide gaps. Their differences between two substrates under one metal beat predicting none, though for electrons only narrowly without the gaps of over 5 eV, but those between two metals on one substrate didn't: they were 0.44 eV off against 0.38, though 70% of those measured at 0.2 eV or more had the right sign. The works were compared with those of 62 pairs, mostly from liquid drops on ceramics or glass and then raised by 28% (the median by which the solid metals' calculated surface energies exceed their liquids' measured surface tensions), and were 0.76 J/m² too high on average, most of all on nitrides, SiC and diamond, and their differences were worse than predicting none (1.04 against 0.54 J/m²). The dipole is unchecked. Where two metals' barriers were calculated to differ by 0.65 eV or more, the measured difference was typically a third of that, so a ranking of metals is the calculation's, and may not hold in real contacts. The 25 electron barriers that were calculated at 0.6 eV or less, with 1.5 eV or more for holes, were 0.5 eV too low on average. About a fifth of the library was added after this comparison: most of its magnets, ordered alloys and semimetals, every crystal of over 24 atoms, and those with Pr, Nd or a noble gas. Eleven electron barriers with those metals, seven of them Cr's, were then 0.77 eV off, or 0.43 without Cr on BN, which was 2.2 eV too low. Three more were stopped unfinished.", "properties": {"electron barrier": {"bar": "missed, with an error in a change of substrate of 0.63 eV, against a bar of 0.40 and 1.31 for predicting no change", "least_change_taken_as_resolved": "0.65 eV"}, "hole barrier": {"bar": "missed, with an error in a change of substrate of 0.80 eV, against a bar of 0.40 and 1.71 for predicting no change", "least_change_taken_as_resolved": "0.8 eV"}}, "failed": {"a barrier's change between two metals on one substrate": "an error of 0.44 eV, against a bar of 0.40 and 0.38 for predicting no change", "work of separation": "an error in a change of 1.04 J/m², against a bar of 0.45 and 0.54 for predicting no change"}}, "known_limit": "Against measurements of liquid metals on crystals with a gap, this method's works of separation did worse than predicting no change. They are those of ideal, clean faces, and can be many times the measured ones, above all on diamond, SiC and nitrides. Our DFT code often warns that a k-mesh, which is shifted off Γ, lacks the crystal's symmetry. For 107 bulk crystals with that warning, the HSE06 gaps were within 0.1 eV of VASP's. Its effect on the slabs is untested.", "warnings": ["Cr₃C₂ is taken to have no magnetic order, and so has no spin here, whether or not r²SCAN would give it a moment.", "Nothing tests how far the two crystals would react in time, or whether this interface could be grown. Other faces, endings or oxygen contents can give very different values."], "caution": "Some of these results are doubtful; see the notes after them.", "substrate": {"formula": "CaSnO3", "space_group": "R-3", "lattice_lengths_A": [5.504, 5.504, 15.254], "face": "(10-14)", "cells_in_the_ending": 1, "outer_planes_before_relaxing": "O, SnO₂ at 0.8 Å, Ca at 1.1 Å, CaSn at 1.5 Å", "on_the_relaxed_bare_face": "each element's outermost atom lies at a depth of 0.0 Å for O, 1.0 Å for Sn and 1.1 Å for Ca", "hse06_gap_eV": 4.8, "r2scan_rvv10_gap_without_spin_orbit_coupling_eV": 3.74, "spin_orbit_coupling_included": true, "bare_ionisation_energy_eV": 7.89, "bare_electron_affinity_eV": 3.09}, "film": {"formula": "Cr3C2", "space_group": "Pnma", "lattice_lengths_A": [5.432, 2.79, 11.383], "face": "(001)", "cells_in_the_ending": 1, "outer_planes_before_relaxing": "Cr, CrC at 0.4 Å, CrC at 1.8 Å, Cr at 2.2 Å", "on_the_relaxed_bare_face": "each element's outermost atom lies at a depth of 0.0 Å for Cr and 0.4 Å for C", "note": "The lattice lengths are the unstrained crystal's, and the bare levels the strained film's.", "bare_work_function_eV": 4.81}, "fit": "3 cells of Cr₃C₂(001) on 1 of CaSnO₃(10-14), with [100] along [1-210], in 44.8 Å² and 130 atoms; the film is strained by +1.3% and −2.8% in the plane and +0.7% along its normal", "values": {"electron_barrier_eV": 0.16, "hole_barrier_eV": 4.64, "work_of_separation_J_per_m2": 2.77, "shortest_distance_across_A": 1.92, "interface_dipole_eV": 1.56}, "standard_errors": {"electron_barrier_eV": 0.2, "hole_barrier_eV": 0.2, "interface_dipole_eV": 0.2}, "definitions": {"electron_barrier_eV": "The substrate's conduction edge less the Fermi level.", "hole_barrier_eV": "The Fermi level less the substrate's valence edge.", "work_of_separation_J_per_m2": "The energy to part the interface into two relaxed slabs, with the film still strained.", "shortest_distance_across_A": "The shortest distance between an atom of the substrate and one of the film.", "interface_dipole_eV": "How far joining raises the film's levels against the substrate's, from where a common vacuum level puts them.", "standard_errors": "Rough allowances for tied endings, a field in a slab, charge in r²SCAN's bands or a semimetal's gap on the k-mesh. They aren't statistical, and leave out the method's own error."}, "search": ["the learned potential PET-MAD, with D3's dispersion, relaxed 48 placings of 2 pairs of endings, and has a work of separation of 2.77 J/m² for this one", "CaSnO₃ ends, before relaxing and in one cell of its face, in O, SnO₂ at 0.8 Å, Ca at 1.1 Å, CaSn at 1.5 Å", "Cr₃C₂ ends, before relaxing and in one cell of its face, in Cr, CrC at 0.4 Å, CrC at 1.8 Å, Cr at 2.2 Å"], "other_endings": ["in the same DFT with Cr₃C₂ ending in CrC, CrC at 0.9 Å, Cr at 2.3 Å, CrC at 2.7 Å, which ranks 1.28 J/m² behind: electron barrier 1.02 eV, hole barrier 3.78 eV, dipole +0.19 eV and work of separation 1.49 J/m², with a bare work function of 4.30 eV for Cr₃C₂ and Cr–O nearest across (its joined cell's furthest atom, of O, moved 0.85 Å)"], "bonding": "shortest distance across 1.92 Å (Cr–O, the film's atom first); contacts within 1.17 times their covalent radii and 0.7 Å of both atoms' shortest: Cr–O 15.6 per nm² at 1.92–2.22 Å, Cr–Sn 2.2 per nm² at 2.57 Å", "structure": {"cell_A": [[5.504, 0.0, 0.0], [0.0, 8.139, 0.0], [0.0, 0.0, 44.8]], "symbols": "O O O Sn Ca Ca Sn O O O O O O Sn Ca Ca Sn O O O O O O Sn Ca Ca Sn O O O O O O Sn Ca Ca Sn O O O O O O Sn Ca Ca Sn O O O O O O Sn Ca Ca Sn O O O O O O Sn Ca Ca Sn O O O C Cr Cr C Cr Cr C C Cr Cr C Cr Cr C Cr Cr C C Cr Cr C Cr Cr C Cr Cr C C Cr Cr C Cr Cr C Cr Cr C C Cr Cr C Cr Cr C Cr Cr C C Cr Cr C Cr Cr C Cr Cr C C Cr Cr", "substrate_atoms": 70, "positions_from_the_learned_potential_A": [[3.83, 0.21, 6.65], [5.06, 5.6, 7.28], [0.91, 1.28, 7.36], [5.43, 7.57, 7.62], [5.49, 3.33, 7.73], [2.92, 5.33, 8.03], [2.73, 0.9, 8.17], [1.75, 7.17, 8.5], [3.36, 2.91, 8.37], [4.33, 8.09, 9.27], [1.13, 4.16, 9.5], [2.09, 1.3, 10.18], [3.7, 5.09, 10.23], [2.74, 3.21, 10.44], [2.74, 7.13, 10.71], [0.01, 0.78, 10.97], [0.0, 4.69, 11.15], [4.54, 2.82, 11.36], [0.66, 6.6, 11.47], [1.63, 3.71, 12.11], [3.88, 7.91, 12.49], [4.84, 5.01, 13.15], [0.96, 0.67, 13.21], [0.0, 6.93, 13.44], [0.0, 2.7, 13.64], [2.75, 4.5, 13.94], [2.75, 0.27, 14.14], [1.79, 6.53, 14.37], [3.42, 2.19, 14.43], [4.38, 7.43, 15.09], [1.12, 3.49, 15.47], [2.09, 0.59, 16.13], [3.71, 4.39, 16.19], [2.75, 2.51, 16.42], [2.75, 6.43, 16.62], [0.0, 0.08, 16.92], [5.5, 3.99, 17.12], [4.54, 2.11, 17.35], [0.67, 5.91, 17.41], [1.63, 3.01, 18.07], [3.88, 7.21, 18.45], [4.84, 4.31, 19.11], [0.96, 8.11, 19.17], [0.0, 6.23, 19.4], [0.0, 2.01, 19.6], [2.75, 3.8, 19.9], [2.75, 7.71, 20.09], [1.79, 5.83, 20.32], [3.42, 1.5, 20.39], [4.38, 6.73, 21.04], [1.12, 2.8, 21.43], [2.09, 8.03, 22.11], [3.7, 3.7, 22.2], [2.76, 1.81, 22.38], [2.71, 5.72, 22.49], [5.48, 7.58, 22.84], [0.02, 3.28, 23.06], [4.52, 1.42, 23.37], [0.64, 5.24, 23.37], [1.65, 2.29, 24.05], [3.63, 6.31, 24.5], [4.96, 3.59, 25.01], [0.61, 7.47, 25.09], [5.37, 5.55, 25.32], [0.06, 1.45, 25.76], [2.81, 3.55, 25.57], [2.51, 7.25, 25.96], [1.62, 5.31, 26.29], [3.9, 2.32, 27.17], [4.2, 5.22, 27.09], [4.75, 2.45, 38.15], [0.62, 1.09, 37.98], [3.49, 1.09, 37.61], [1.99, 2.45, 37.43], [5.09, 2.45, 36.05], [1.66, 1.09, 35.85], [3.67, 1.09, 35.63], [1.1, 2.45, 34.46], [3.14, 2.45, 34.25], [5.24, 1.1, 33.87], [2.99, 1.09, 32.73], [1.41, 2.47, 32.43], [4.17, 2.46, 31.91], [0.25, 1.1, 31.59], [2.48, 1.11, 30.5], [0.36, 2.45, 30.03], [3.86, 2.45, 29.94], [0.87, 1.1, 28.6], [4.37, 1.15, 28.61], [2.33, 2.4, 28.38], [4.75, 5.16, 38.15], [0.62, 3.81, 37.98], [3.49, 3.81, 37.61], [1.99, 5.16, 37.43], [5.09, 5.17, 36.05], [1.66, 3.81, 35.85], [3.67, 3.81, 35.63], [1.1, 5.17, 34.46], [3.14, 5.16, 34.25], [5.24, 3.81, 33.87], [2.98, 3.81, 32.73], [1.41, 5.16, 32.42], [4.18, 5.16, 31.9], [0.22, 3.81, 31.61], [2.48, 3.83, 30.38], [0.38, 5.15, 30.02], [3.88, 5.15, 29.91], [1.04, 3.8, 28.78], [4.38, 3.79, 28.49], [2.35, 5.2, 28.15], [4.75, 7.87, 38.15], [0.62, 6.52, 37.98], [3.49, 6.52, 37.61], [1.99, 7.88, 37.43], [5.09, 7.88, 36.05], [1.66, 6.52, 35.85], [3.67, 6.52, 35.63], [1.1, 7.88, 34.46], [3.14, 7.88, 34.25], [5.24, 6.52, 33.87], [2.98, 6.52, 32.72], [1.41, 7.87, 32.42], [4.17, 7.87, 31.9], [0.22, 6.52, 31.61], [2.48, 6.5, 30.41], [0.34, 7.88, 30.01], [3.85, 7.88, 29.87], [1.0, 6.53, 28.79], [4.4, 6.45, 28.59], [2.34, 7.93, 28.43]], "relaxed_positions_A": [[3.83, 0.21, 6.65], [5.06, 5.6, 7.28], [0.91, 1.28, 7.36], [5.43, 7.57, 7.62], [5.49, 3.33, 7.73], [2.92, 5.33, 8.03], [2.73, 0.9, 8.17], [1.75, 7.17, 8.5], [3.36, 2.91, 8.37], [4.33, 8.09, 9.27], [1.13, 4.16, 9.5], [2.09, 1.3, 10.18], [3.7, 5.09, 10.23], [2.74, 3.21, 10.44], [2.74, 7.13, 10.71], [0.01, 0.78, 10.97], [0.0, 4.69, 11.15], [4.54, 2.82, 11.36], [0.66, 6.6, 11.47], [1.63, 3.71, 12.11], [3.88, 7.91, 12.49], [4.84, 5.01, 13.15], [0.96, 0.67, 13.21], [0.0, 6.93, 13.44], [0.0, 2.7, 13.64], [2.75, 4.5, 13.94], [2.75, 0.27, 14.14], [1.79, 6.53, 14.37], [3.42, 2.19, 14.43], [4.38, 7.43, 15.09], [1.12, 3.49, 15.47], [2.09, 0.59, 16.13], [3.71, 4.39, 16.19], [2.75, 2.51, 16.42], [2.75, 6.43, 16.62], [0.0, 0.08, 16.92], [5.5, 3.99, 17.12], [4.54, 2.11, 17.35], [0.67, 5.91, 17.41], [1.63, 3.01, 18.07], [3.88, 7.21, 18.45], [4.84, 4.31, 19.11], [0.96, 8.11, 19.17], [0.0, 6.23, 19.4], [0.0, 2.01, 19.6], [2.75, 3.8, 19.9], [2.75, 7.71, 20.09], [1.79, 5.83, 20.32], [3.42, 1.5, 20.39], [4.38, 6.73, 21.04], [1.12, 2.8, 21.43], [2.08, 8.04, 22.09], [3.71, 3.7, 22.15], [2.76, 1.82, 22.39], [2.71, 5.72, 22.53], [5.48, 7.56, 22.88], [0.02, 3.3, 23.06], [4.53, 1.42, 23.33], [0.64, 5.25, 23.35], [1.67, 2.33, 24.04], [3.65, 6.31, 24.5], [4.95, 3.6, 24.99], [0.62, 7.47, 25.09], [5.39, 5.56, 25.34], [0.02, 1.45, 25.76], [2.82, 3.56, 25.63], [2.54, 7.24, 25.99], [1.64, 5.32, 26.31], [3.9, 2.33, 27.17], [4.23, 5.25, 27.08], [4.73, 2.48, 38.17], [0.59, 1.12, 38.0], [3.46, 1.12, 37.63], [1.96, 2.48, 37.46], [5.06, 2.48, 36.07], [1.63, 1.12, 35.87], [3.64, 1.12, 35.65], [1.07, 2.48, 34.48], [3.11, 2.48, 34.27], [5.21, 1.13, 33.89], [2.92, 1.12, 32.75], [1.36, 2.49, 32.46], [4.1, 2.49, 31.94], [0.17, 1.13, 31.63], [2.44, 1.13, 30.51], [0.32, 2.49, 30.11], [3.84, 2.48, 29.94], [0.85, 1.15, 28.67], [4.37, 1.17, 28.63], [2.32, 2.45, 28.44], [4.73, 5.19, 38.17], [0.59, 3.83, 38.0], [3.46, 3.83, 37.63], [1.96, 5.19, 37.46], [5.06, 5.2, 36.07], [1.63, 3.84, 35.87], [3.64, 3.84, 35.65], [1.07, 5.19, 34.48], [3.11, 5.19, 34.27], [5.21, 3.84, 33.89], [2.9, 3.84, 32.74], [1.35, 5.19, 32.45], [4.1, 5.19, 31.92], [0.15, 3.84, 31.64], [2.46, 3.85, 30.42], [0.33, 5.18, 30.08], [3.86, 5.19, 29.89], [1.03, 3.83, 28.8], [4.4, 3.82, 28.5], [2.37, 5.22, 28.28], [4.73, 7.9, 38.17], [0.59, 6.55, 38.0], [3.46, 6.55, 37.63], [1.96, 7.9, 37.46], [5.06, 7.91, 36.07], [1.63, 6.55, 35.87], [3.64, 6.55, 35.65], [1.07, 7.91, 34.48], [3.11, 7.91, 34.27], [5.21, 6.55, 33.89], [2.91, 6.55, 32.74], [1.36, 7.9, 32.45], [4.1, 7.9, 31.93], [0.15, 6.54, 31.64], [2.47, 6.54, 30.42], [0.3, 7.92, 30.1], [3.81, 7.91, 29.88], [1.01, 6.55, 28.86], [4.43, 6.52, 28.57], [2.27, 7.95, 28.44]], "largest_force_eV_per_A": 0.043}, "notes_on_the_results": {"warnings": ["The Fermi level has reached r²SCAN's own conduction band, whose carriers hold it back, so the barriers are less sure. The edges are read just behind the relaxed atoms.", "The joined cell has rearranged, moving an atom of O in CaSnO₃ by 1.8 Å, and another search could end elsewhere.", "The crystals have begun to react or mix, and the values include that. These atoms have lost at least half of their shortest bonds to their own crystal, and are bonded to the other: 1 O of CaSnO₃ (from Sn to Cr)."]}, "run_times": ["structure search with the learned potential PET-MAD and D3 (130 atoms): 441 s on 16 vCPUs (AMD EPYC).", "r²SCAN+rVV10 potentials and edges of a bulk crystal in our DFT code (10 atoms): 6 s on 16 vCPUs (AMD EPYC).", "HSE06 band edges of a bulk crystal in our DFT code (10 atoms): 25 s on 16 vCPUs (Intel Xeon).", "r²SCAN+rVV10 relaxation of a slab in our DFT code, 5 runs (60 to 130 atoms): 57 to 611 s each on 16 vCPUs (AMD EPYC, Intel Xeon).", "r²SCAN+rVV10 single point of a slab in our DFT code, 5 runs (60 to 130 atoms): 54 to 325 s each on 16 vCPUs (Intel Xeon)."]}